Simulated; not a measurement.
{"property": "nucleation of a metal on a surface: a small cluster, flat against heaped", "metal": "Sn", "atoms": 3, "substrate": "bare β-Mo₂N(001)", "series": ["Sn clusters on bare β-Mo₂N(001), by the number of atoms", "Clusters of 3 atoms on bare β-Mo₂N(001), by the metal", "Clusters of 3 Sn atoms, by the substrate"], "slab": "The slab was cut from the bulk crystal, with 4 atomic layers. The lowest 2 are held at the bulk's places. Its cell has 96 atoms. In r²SCAN+rVV10 this slab is slightly lower with weak magnetic moments, which may be an artefact of the functional.", "method": "Plane-wave PAW DFT, with a dipole correction, a 3×3 k-mesh and 0.15 eV of Gaussian smearing, from which the energies are extrapolated to none. PBEsol (cutoff 510 eV) chose the structures. r²SCAN+rVV10 (510 eV) and RPBE (510 eV) relaxed those again wherever they give a value, with no wider search. All are on r²SCAN+rVV10's lattice. In the DFT code each final energy had a search for lower electronic states with collinear spins, which doesn't try every magnetic order. There is no spin–orbit, zero-point or thermal term, and no vibrations were calculated. The free atom is in each method's lowest state, which needn't be the real atom's.", "search": "The learned potentials PET-MAD-S v1.6.0 and PET-OMat-S v1.0.0 (with D3) and a third one relaxed 370 random, grown and altered starts, and any that split or came within 4.3 Å of its periodic image was dropped. PBEsol at 450 eV on a 2×2 k-mesh shifted off Γ began to relax 11 of their low structures, and went on with 4, of which 2 had the full settings. A potential also chose some of the relaxations' steps, but every structure here ends on DFT's own forces (at most 0.06 eV/Å, or 0.08 in the other relaxed methods).", "definitions": "A cluster is heaped if an atom sits on top of others, or stands over 1.2 Å above one and clearly further from the slab, so an upright one counts. Any other is called flat, and can be tilted, puckered or even three-dimensional. Either may be a saddle. One under which a bond of the slab has parted counts apart, as reacted. Reactions, alloying and defects weren't searched for. But for their difference, the energies are of the lower of flat and heaped, and a positive binding is a gain.", "known_errors": "This method missed our own marks against measurements. In r²SCAN+rVV10, dimers' binding on metals had a median error of 47% (0.09 eV; always guessing the measured median gives 34%), too strong in 6 of 14, with the right sign in 10 of 11 changes over 0.1 eV. Lone atoms' binding, nearly all on metals, had a median error of 26% (0.53 eV; always guessing the measured median gives 15%), too strong in 21 of 26, with the right sign in 48 of 62 changes over 0.1 eV. Whether the flat cluster of six is the lower gave the observed wetting in 50 of 59 pairs, and wrongly said 'wets' in 9 and 'does not wet' in 0, while guessing that metals alone are wetted gets 50. No nitride, silica or passivated face was among these. A search of twice the effort from another seed, on 25 random pairs of this sort, ended over 0.1 eV lower for 8 of 129 structures and as much higher for 1 (by at most 1.2 eV, or 11% of that one's binding against free atoms). It found 6 forms that the first hadn't, and missed 3. With a denser mesh (and a metal one layer thicker) or a wider sheet, the binding per atom of 12 clusters of four against free atoms moved by at most 0.09 eV (2%). Heaped less flat moved by at most 0.11 eV (10% of its mean size), but for one case whose new search missed the lowest heap, by 2.0 eV.", "doubts": ["Some of these results are doubtful; see the notes after them."], "energies_eV": {"binding per atom, against lone adatoms": {"PBEsol": -0.17, "r²SCAN+rVV10": -0.17, "RPBE": -0.12}, "binding of the last atom, against a lone adatom": {"PBEsol": 0.14, "r²SCAN+rVV10": 0.12, "RPBE": 0.18}, "binding per atom, against free atoms": {"PBEsol": 4.44, "r²SCAN+rVV10": 4.33, "RPBE": 3.4}}, "agreement_on_the_sign": {"binding per atom, against lone adatoms": "all 3 methods agree"}, "forms_not_found": {"heaped": "Of the heaped structures that PBEsol followed, 3 became flat."}, "structures_in_PBEsol": {"surface_cell_ang": [[12.01, 0.0], [0.0, 12.01]], "flat": {"shape": "planar", "raised_atoms": 0, "distances_between_neighbours_ang": [3.09, 3.09], "each_atom's_nearest_in_the_slab_ang": ["Mo 2.84, Mo 2.86, Mo 2.89, Mo 2.94", "Mo 2.84, Mo 2.86, Mo 2.89, Mo 2.94", "N 2.37"], "heights_over_the_clean_slab's_highest_atom_but_H_ang": [1.68, 1.68, 2.02], "largest_move_of_a_slab_atom_but_H_ang": 0.35, "bader_charge_e": -0.03, "atoms'_Hirshfeld_moments_muB": [0.0, 0.0, 0.0], "moment_of_the_cell_muB": 0.0, "work_function_eV": 4.25, "binding_within_the_cluster_lifted_off_and_frozen_eV": 5.04, "binding_of_that_frozen_cluster_to_the_slab_eV": 8.29, "distance_to_its_periodic_image_ang": 9.0, "atoms_from_its_middle_ang": ["Sn -0.91 -1.99 -0.11", "Sn 1.99 0.91 -0.11", "Sn -1.08 1.08 0.23"], "nearest_slab_atoms_ang": ["N -0.97 0.97 -2.14", "Mo 3.51 -0.51 -2.05", "Mo 0.51 -3.51 -2.05", "Mo -2.53 -0.64 -2.05", "Mo 0.64 2.53 -2.05", "Mo 0.54 -0.54 -2.15", "Mo 3.53 2.43 -2.10", "Mo -2.43 -3.53 -2.10", "Mo -2.45 2.45 -2.15"]}}, "lone_adatom": {"binding_against_the_free_atom_eV": {"PBEsol": 4.62, "r²SCAN+rVV10": 4.5, "RPBE": 3.52}, "in_PBEsol": {"each_atom's_nearest_in_the_slab_ang": ["Mo 2.81, Mo 2.81, Mo 2.83, Mo 2.83"], "heights_over_the_clean_slab's_highest_atom_but_H_ang": [1.59], "largest_move_of_a_slab_atom_but_H_ang": 0.08, "bader_charge_e": -0.14, "atoms'_Hirshfeld_moments_muB": [0.0], "moment_of_the_cell_muB": 0.0, "work_function_eV": 4.14}}, "free_atom's_unpaired_electrons": {"PBEsol": 2.0, "r²SCAN+rVV10": 2.0, "RPBE": 2.0}, "clean_slab_in_PBEsol": {"work_function_eV": 3.91}, "other_runs": "Those of the lone adatom, the clean slab and the other references are in this pair's record of two atoms, and each smaller cluster's in its own.", "notes_on_the_results": {"doubts": ["The program questioned the state or energy of the free atom in PBEsol (fractionally_occupied_shell).", "The clean slab is magnetic in r²SCAN+rVV10, which may be an artefact, and the energies there include whatever of that magnetism the metal quenches."]}, "run_times": ["relaxations with a learned potential, and not DFT, 3 runs (99 atoms): 1 to 10 s each on one shared H100.", "search for a cluster's structures on the learned potential PET-MAD-S v1.6.0 (99 atoms): 473 s on 8 vCPUs (AMD EPYC).", "search for a cluster's structures on the learned potential PET-OMat-S v1.0.0 (99 atoms): 432 s on 8 vCPUs (AMD EPYC).", "PBEsol points of a first look at a cluster, in the DFT code, 5 runs (99 atoms): 72 to 255 s each on 8 vCPUs (AMD EPYC, AMD EPYC 9755, Intel Xeon).", "PBEsol points of a first look at a cluster (first steps chosen on PET-MAD-S v1.6.0, corrected to them), in the DFT code, 5 runs (99 atoms): 81 to 195 s each on 8 vCPUs (AMD EPYC, AMD EPYC 9755, Intel Xeon).", "PBEsol points of a first look at a cluster (first steps chosen on PET-OMat-S v1.0.0, corrected to them), in the DFT code (99 atoms): 111 s on 8 vCPUs (AMD EPYC).", "PBEsol points that relax a cluster (first steps chosen on PET-MAD-S v1.6.0, corrected to them), in the DFT code, 2 runs (99 atoms): 469 to 762 s each on 8 vCPUs (Intel Xeon).", "PBEsol points that relax a cluster, in the DFT code (99 atoms): 74 s on 8 vCPUs (AMD EPYC).", "PBEsol points that relax a cluster, with the search for lower states (first steps chosen on PET-MAD-S v1.6.0, corrected to them), in the DFT code (99 atoms): 409 s on 32 vCPUs (AMD EPYC).", "PBEsol points that relax a cluster, with the search for lower states, in the DFT code (99 atoms): 405 s on 32 vCPUs (AMD EPYC).", "r²SCAN+rVV10 points that relax a cluster, with the search for lower states (first steps chosen on PET-MAD-S v1.6.0, corrected to them), in the DFT code (99 atoms): 4,614 s on 32 vCPUs (Intel Xeon).", "RPBE points that relax a cluster, with the search for lower states (first steps chosen on PET-MAD-S v1.6.0, corrected to them), in the DFT code (99 atoms): 398 s on 32 vCPUs (AMD EPYC).", "PBEsol single points of a cluster lifted off its slab, with the search for lower states, in the DFT code (3 atoms): 70 s on 8 vCPUs (Intel Xeon)."]}